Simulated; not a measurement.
{"film": "amorphous InGaZnO₄ of low density (5.24 g/cm³)", "defect": "one H in an oxygen vacancy", "series": "Single H atoms in oxygen vacancies in amorphous InGaZnO₄ of low density (5.24 g/cm³), from site to site", "method": "Plane-wave PAW DFT in our DFT code, at the one k-point (¼, ¼, ¼) and at the film's own fixed lattice. r²SCAN found the structures, with the middle of a smooth cutoff at 330 eV in the searches and then at 540 eV. HSE06, DD-PBE0 and HISS are single points at those structures, at 510 eV. DD-PBE0 has 1/ε∞ = 0.307 of exact exchange, by the film's calculated ε∞, and HISS is a double range-separated hybrid. An even number of electrons was relaxed without spin, and then tested for a lower magnetic state in r²SCAN, but in the hybrids only at saddles with a narrow gap. \"HSE06, relaxed\" is no single point, but has each structure converged again in HSE06. At each charge DFT relaxed starting structures about the site, and for a full shell that stayed there a learned potential proposed more. The lowest form at the site was taken, which needn't be the lowest in the cell. Where hops were searched, it then settled, step by step, into any lower minimum that it reaches with its electrons kept, either over less than 0.2 eV or, if that minimum is no hop away, by a way no higher than its lowest hop. Values are for the settled form unless they say otherwise. Only forms with the H on metal were searched, and a hydroxyl beside trapped electrons may lie lower. Further electrons count as the defect's if a metal within 4.2 Å of the H has a good share of them, so their trap may be a new bond beside it. Some starts at −1 moved metals or an O by 1 to 3 Å to make room for one, and how fast such a form arises is unknown. The learned potential followed up only the first round of those starts, and only where that gave a new or lower form. A hop moves an O or H by over 1.5 Å to another site, or changes what an H is bonded to. It keeps any trapped electrons at every minimum and saddle on its way, and in r²SCAN has a barrier back of at least 0.15 eV. Its barrier is r²SCAN's highest saddle over the start, with no zero-point energy or correction for images. Where it has several, those within 0.1 eV of that one were tested too, and some lower ones, as where its prefactor is large. Its rate adds the waiting time over any of them that lengthens the wait by a quarter or more in some method. An untested one may still be the slowest. A rate is along that one way, and counts no time in any minimum but the start. A hop's end may fall further. A single hop may be undone, so these aren't the activation energies of diffusion. Climbing-image nudged elastic bands (NEBs) ran towards the likeliest neighbouring minima. A saddle was sought at each hump, and any that converged was relaxed down both sides, until saddles, or NEBs with no hump, joined the two ends, or a few rounds had run. The lowest hops found are given, with each sort of end in turn. Rates are from harmonic transition-state theory with quantum modes and no thermal expansion, times Skodje and Truhlar's tunnelling factor for a parabolic barrier. A prefactor is one saddle's rate divided by exp(−barrier/kT), so it includes the zero-point energy, which the barrier leaves out. Every method's rate has r²SCAN's prefactor, in which any other mode within 15 cm⁻¹ of zero counts as 15. The modes are the whole cell's, at the lower cutoff. Structures and charges are r²SCAN's. In, Ga and Zn count as bonded to O within 2.65, 2.35 and 2.5 Å, and to H within 2.45, 2.2 and 2.25. A bond to O is broken or made if it passes that by 0.15 Å on both sides. Coordinates are in Å from the O, the vacant site, the H or the middle of two H.", "film's_making": "The film is modelled by 8 cubic, periodic and stoichiometric cells of 168 atoms, with no surface and no hydrogen of their own. A learned potential cooled each from a melt, at 10 K/ps from 1,900 to 700 K, in a swollen box that it then released, which left it less dense, with wider voids. r²SCAN relaxed the cells to zero pressure, though a cube keeps a shear stress of about 1 GPa, and aged them: it put a vacancy (neutral, and +2) or a proton at each O, or a hydride beside each metal atom, relaxed, undid that and relaxed again, and kept any form that was over 0.04 eV lower with no O–O or metal–metal bond. A wider search can still find lower ones. A sputtered or ALD film isn't made so, and its structure may differ.", "known_errors": "At 34 sites r²SCAN's search was repeated with twice the effort and another seed. Of their 50 lowest barriers, 37 stayed within 0.05 eV. The rest moved by a median of 24%, and three several-fold, mostly as the defect began in another form. At the full cutoff and with opposite finite differences, 12 hops' r²SCAN prefactors moved by 0.08 of a decade (root mean square; 20%), but the harmonic approximation itself wasn't tested. Converged again in cells eight times as large, in r²SCAN at the lower cutoff, 61 barriers moved by 0.10 eV (root mean square; 12% of their mean), and most where the defect rearranges the film widely. Nine more had saddles whose filled level lay over r²SCAN's conduction edge or within 0.3 eV of it, and at least four of those ionised. Even with their electrons kept at the defect, the nine fell by 25% on average (17% in HSE06 at those structures), and two by over 75%. At the same structures, 31 r²SCAN barriers differed in VASP by 0.05 eV (root mean square; 6%). Against the RPA at the same structures, 36 barriers of defects with H were on average 12% lower in r²SCAN, and 7 to 8% in HSE06 and DD-PBE0, while HISS's scattered by 12%. For 24 of bare vacancies, the root mean square difference was 5% in HSE06 and DD-PBE0, 10% in r²SCAN and 14% in HISS.", "lab_check": "We found no measured barrier or rate that is known to be this defect's, so these values are unchecked. Models of films' anneals and transistors' drift that were built on like calculations have missed their tests against measurements.", "cell": {"atoms": "In24 Ga24 Zn24 O96", "side_Å": 13.49, "film's_density_g/cm³": 5.24}, "site": "cell 6, site 159 (In2Ga), an O that was chosen at random, apart from its cell's others", "charges": [{"charge": "+1", "start": {"vacant_O_site_in_the_perfect_film": {"its_metals_(and_how_many_O_each_has)": "Ga at 1.82 Å (4 O), In at 2.15 Å (6 O), In at 2.19 Å (5 O)", "Bader_charge_e": -1.3, "electron's_potential_energy_over_the_mean_at_O_eV": 0.5}, "hydrogen_is": "H on metal", "hydrogen": [{"nearest_O_Å": 2.796, "its_metals": "Ga at 1.60 Å (3 O)", "Bader_charge_e": -0.45}]}, "search": "49 relaxations at neighbouring places, 49 NEBs and 64 saddles", "hops": [{"hop": "from H on metal to a hydroxyl", "saddles_on_the_way": 2, "H_moves_Å": [2.24], "film's_change": {"furthest_move": "In by 0.96 Å", "move_over_0.5_Å": "2 In, 1 Ga and 3 O", "bonds_broken": "4 In–O and 1 Ga–O", "bonds_made": "3 In–O, 1 Ga–O and 1 Zn–O"}, "saddle": {"its_unstable_mode_moves_most": "H", "hydrogen": [{"nearest_O_Å": 1.439, "next_O_Å": 2.65, "between_those_O_Å": 3.37, "nearest_O's_metals": "In at 2.06 Å (5 O), In at 2.14 Å (6 O)", "its_metals": "Ga at 1.84 Å (3 O), In at 2.40 Å (5 O)", "Bader_charge_e": 0.0}], "atoms_within_3.5_Å_of_the_moving_H_xyz": "H 0.00 0.00 0.00; O 0.31 0.48 -1.32; Ga -0.72 -1.31 1.08; In 1.81 -0.94 -1.26; O -1.94 -1.79 -0.27; O 2.85 0.77 -0.12; In 2.48 -0.18 1.82; O 0.79 -2.79 -1.33; O -0.14 3.22 -0.23; In 1.85 2.69 0.23; Zn -1.10 -2.56 -1.81; O 2.63 -1.97 0.66; O 0.02 -3.04 1.45; O -1.48 -1.24 2.81; In 0.40 2.22 -2.56", "imaginary_wavenumber_cm⁻¹": 1321}, "end": {"hydrogen_is": "a hydroxyl", "hydrogen": [{"nearest_O_Å": 0.973, "next_O_Å": 2.17, "between_those_O_Å": 3.0, "nearest_O's_metals": "In at 2.14 Å (5 O), In at 2.17 Å (6 O)", "Bader_charge_e": 0.59}], "trapped_electrons": {"of_the_highest_filled_level": "Ga with 3 O has 27% (and gains 0.80 e), In with 5 O has 12% (and gains 0.34 e)", "closest_of_those_metals": "Ga–In at 2.94 Å, against 3.49 in the perfect film"}}, "end_over_the_start_eV": {"r²SCAN": 0.3, "HSE06": 0.23, "DD-PBE0": 0.32, "HISS": 0.5, "HSE06, relaxed": 0.24}, "barrier_eV": {"r²SCAN": 1.58, "HSE06": 1.61, "DD-PBE0": 1.71, "HISS": 1.89, "HSE06, relaxed": 1.61}, "barrier's_range_across_methods": {"eV": 0.3, "percent_of_their_mean": 18}, "zero-point_change_eV": -0.11, "rates": {"100 °C": {"prefactor_THz": 4600.0, "log10_of_the_rate_per_second": {"r²SCAN": -5.7, "HSE06": -6.1, "DD-PBE0": -7.5, "HISS": -9.8, "HSE06, relaxed": -6.1}, "range_in_decades": 4.1, "H's_rate_over_D's": 4.6}, "250 °C": {"prefactor_THz": 1100.0, "log10_of_the_rate_per_second": {"r²SCAN": -0.2, "HSE06": -0.5, "DD-PBE0": -1.4, "HISS": -3.1, "HSE06, relaxed": -0.5}, "range_in_decades": 2.9, "H's_rate_over_D's": 2.3}, "400 °C": {"prefactor_THz": 670.0, "log10_of_the_rate_per_second": {"r²SCAN": 3.0, "HSE06": 2.8, "DD-PBE0": 2.0, "HISS": 0.7, "HSE06, relaxed": 2.7}, "range_in_decades": 2.3, "H's_rate_over_D's": 1.9}}}, {"hop": "from H on metal to a hydroxyl", "saddles_on_the_way": 2, "H_moves_Å": [1.22], "film's_change": {"furthest_move": "O by 1.15 Å", "move_over_0.5_Å": "3 O and 1 In", "bonds_broken": "2 In–O and 1 Ga–O", "bonds_made": "3 In–O, 1 Ga–O and 1 Zn–O"}, "saddle": {"its_unstable_mode_moves_most": "H", "hydrogen": [{"nearest_O_Å": 1.244, "next_O_Å": 3.1, "between_those_O_Å": 2.98, "nearest_O's_metals": "In at 2.16 Å (5 O), In at 2.17 Å (4 O), In at 2.19 Å (5 O)", "Bader_charge_e": 0.17}], "atoms_within_3.5_Å_of_the_moving_H_xyz": "H 0.00 0.00 0.00; O 1.02 0.54 -0.46; Ga -1.15 -1.41 0.58; In 2.07 -0.26 1.25; In 1.01 -0.91 -2.07; In 1.31 2.69 -0.17; O 2.31 -2.06 0.19; O -2.36 -1.89 -0.78; O -0.21 0.33 -3.15; O 1.77 1.86 1.87; O 1.04 -0.75 2.99; O -0.37 -3.15 0.87; O -0.68 3.23 -0.64; O -1.89 -1.52 2.34; O 0.34 -2.84 -1.88", "imaginary_wavenumber_cm⁻¹": 1270}, "end": {"hydrogen_is": "a hydroxyl", "hydrogen": [{"nearest_O_Å": 0.99, "next_O_Å": 2.79, "between_those_O_Å": 2.87, "nearest_O's_metals": "In at 2.21 Å (5 O), In at 2.27 Å (6 O), In at 2.27 Å (4 O)", "Bader_charge_e": 0.53}], "trapped_electrons": {"of_the_highest_filled_level": "Ga with 3 O has 26% (and gains 0.87 e)"}}, "end_over_the_start_eV": {"r²SCAN": 1.4, "HSE06": 1.45, "DD-PBE0": 1.6, "HISS": 1.91, "HSE06, relaxed": 1.44}, "barrier_eV": {"r²SCAN": 1.61, "HSE06": 1.62, "DD-PBE0": 1.7, "HISS": 1.91, "HSE06, relaxed": 1.63}, "barrier's_range_across_methods": {"eV": 0.3, "percent_of_their_mean": 18}, "zero-point_change_eV": -0.09, "rates": {"100 °C": {"prefactor_THz": 450.0, "log10_of_the_rate_per_second": {"r²SCAN": -7.0, "HSE06": -7.2, "DD-PBE0": -8.3, "HISS": -11.1, "HSE06, relaxed": -7.3}, "range_in_decades": 4.0, "H's_rate_over_D's": 2.7}, "250 °C": {"prefactor_THz": 180.0, "log10_of_the_rate_per_second": {"r²SCAN": -1.2, "HSE06": -1.3, "DD-PBE0": -2.1, "HISS": -4.1, "HSE06, relaxed": -1.4}, "range_in_decades": 2.9, "H's_rate_over_D's": 2.0}, "400 °C": {"prefactor_THz": 120.0, "log10_of_the_rate_per_second": {"r²SCAN": 2.1, "HSE06": 2.0, "DD-PBE0": 1.4, "HISS": -0.2, "HSE06, relaxed": 1.9}, "range_in_decades": 2.2, "H's_rate_over_D's": 1.8}}, "notes": ["In HISS there is little or no barrier back, so the end wouldn't last."]}, {"hop": "H moves among the metals", "saddles_on_the_way": 2, "H_moves_Å": [4.54], "film's_change": {"furthest_move": "Ga by 1.32 Å", "move_over_0.5_Å": "1 Ga, 1 In and 1 O", "bonds_broken": "2 In–O", "bonds_made": "2 In–O, 1 Ga–O and 1 Zn–O"}, "saddle": {"its_unstable_mode_moves_most": "H", "hydrogen": [{"nearest_O_Å": 2.298, "its_metals": "Ga at 1.61 Å (3 O)", "Bader_charge_e": -0.43}], "atoms_within_3.5_Å_of_the_moving_H_xyz": "H 0.00 0.00 0.00; Ga 1.25 -0.98 -0.30; Ga -0.32 -0.54 2.16; O -1.83 0.71 -1.20; O 1.42 -0.90 1.61; O 0.85 -0.82 -2.08; O -1.03 1.12 1.93; In -1.21 2.16 0.13; Ga -0.77 0.03 -2.54; O -1.73 -1.70 1.96; O 2.53 -2.32 -0.21", "imaginary_wavenumber_cm⁻¹": 423}, "end": {"hydrogen_is": "H on metal", "hydrogen": [{"nearest_O_Å": 2.813, "its_metals": "Ga at 1.64 Å (3 O), Zn at 1.79 Å (3 O)", "Bader_charge_e": -0.43}]}, "end_over_the_start_eV": {"r²SCAN": 0.15, "HSE06": 0.12, "DD-PBE0": 0.15, "HISS": 0.24, "HSE06, relaxed": 0.12}, "barrier_eV": {"r²SCAN": 2.23, "HSE06": 2.27, "DD-PBE0": 2.31, "HISS": 2.48, "HSE06, relaxed": 2.27}, "barrier's_range_across_methods": {"eV": 0.25, "percent_of_their_mean": 11}, "zero-point_change_eV": -0.04, "rates": {"100 °C": {"prefactor_THz": 30.0, "log10_of_the_rate_per_second": {"r²SCAN": -16.6, "HSE06": -17.1, "DD-PBE0": -17.8, "HISS": -20.0, "HSE06, relaxed": -17.2}, "range_in_decades": 3.4, "H's_rate_over_D's": 1.3}, "250 °C": {"prefactor_THz": 27.0, "log10_of_the_rate_per_second": {"r²SCAN": -8.0, "HSE06": -8.4, "DD-PBE0": -8.9, "HISS": -10.4, "HSE06, relaxed": -8.4}, "range_in_decades": 2.4, "H's_rate_over_D's": 1.3}, "400 °C": {"prefactor_THz": 25.0, "log10_of_the_rate_per_second": {"r²SCAN": -3.3, "HSE06": -3.6, "DD-PBE0": -3.9, "HISS": -5.1, "HSE06, relaxed": -3.6}, "range_in_decades": 1.9, "H's_rate_over_D's": 1.3}}}]}], "note_on_the_runs": "A run of rough relaxations has up to four, with the time of all and the steps of the longest.", "run_times": ["rough r²SCAN relaxations of a search, in our DFT code, 16 runs (168 atoms): 364 to 648 s each on 8 vCPUs (AMD EPYC).", "rough r²SCAN bands, with their saddles and descents, in our DFT code, 49 runs (168 atoms): 116 to 2,638 s each on 8 vCPUs (AMD EPYC).", "r²SCAN saddle search and single point, in our DFT code, 3 runs (168 atoms): 352 to 379 s each on 8 vCPUs (AMD EPYC).", "single points in HSE06, DD-PBE0, HISS, with the search for lower states, in our DFT code, 6 runs (168 atoms): 41 to 121 s each on one H200.", "HSE06 saddle search and single point, in our DFT code, 3 runs (168 atoms): 37 to 43 s each on one H200.", "r²SCAN relaxation and single point, in our DFT code, 3 runs (168 atoms): 260 to 353 s each on 8 vCPUs (AMD EPYC).", "HSE06 relaxation and single point, in our DFT code, 3 runs (168 atoms): 23 to 29 s each on one H200.", "the whole cell's rough r²SCAN force constants, by finite differences, in our DFT code, 4 runs (168 atoms): 199 to 267 s each on one H200."]}